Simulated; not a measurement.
{"material": "Pnma NiSi(001) on P4₂/mnm MgF₂(100)", "family": "metals on semiconductors and insulators", "design": {"substrate": "MgF2", "film": "NiSi", "fit": 1}, "method": "One abrupt interface between two stoichiometric slabs in vacuum, at 0 K, with the film strained to the substrate. Indices are on the axes of each space group's standard setting. Each crystal was relaxed beforehand in r²SCAN+rVV10 in VASP. The learned potential PET-MAD ranked its faces and endings, and with D3 chose the arrangement, and but for magnetic metals and some other magnets set the film's thinning and inner displacements and each slab's far face, which DFT holds as they are. r²SCAN+rVV10 in our DFT code (PAW, 480 eV, dipole correction) relaxed up to 6 Å on each side of the interface, and the same atoms of each slab alone, for up to three pairs of endings. The values are those of the pair with the highest work of separation less the cost of its two cuts, which is the potential's less what the bare slabs gain in DFT. Band edges are those of the unstrained bulk crystals in HSE06, plus any spin–orbit shift from r²SCAN in VASP, lined up by the atoms' potentials in each slab's middle, and followed to the interface along any field there.", "check_against_measurements": {"summary": "The barriers were compared with published measurements on 249 pairs, whatever face was measured and with a pair's two barriers related by its measured gap, and were 0.45 eV off for electrons and 0.53 for holes (root mean square), with the largest misses on wide gaps. Their differences between two substrates under one metal beat predicting none, though for electrons only narrowly without the gaps of over 5 eV, but those between two metals on one substrate didn't: they were 0.44 eV off against 0.38, though 70% of those measured at 0.2 eV or more had the right sign. The works were compared with those of 62 pairs, mostly from liquid drops on ceramics or glass and then raised by 28% (the median by which the solid metals' calculated surface energies exceed their liquids' measured surface tensions), and were 0.76 J/m² too high on average, most of all on nitrides, SiC and diamond, and their differences were worse than predicting none (1.04 against 0.54 J/m²). The dipole is unchecked. Where two metals' barriers were calculated to differ by 0.65 eV or more, the measured difference was typically a third of that, so a ranking of metals is the calculation's, and may not hold in real contacts. The 25 electron barriers that were calculated at 0.6 eV or less, with 1.5 eV or more for holes, were 0.5 eV too low on average. About a fifth of the library was added after this comparison: most of its magnets, ordered alloys and semimetals, every crystal of over 24 atoms, and those with Pr, Nd or a noble gas. Eleven electron barriers with those metals, seven of them Cr's, were then 0.77 eV off, or 0.43 without Cr on BN, which was 2.2 eV too low. Three more were stopped unfinished.", "properties": {"electron barrier": {"bar": "missed, with an error in a change of substrate of 0.63 eV, against a bar of 0.40 and 1.31 for predicting no change", "least_change_taken_as_resolved": "0.65 eV"}, "hole barrier": {"bar": "missed, with an error in a change of substrate of 0.80 eV, against a bar of 0.40 and 1.71 for predicting no change", "least_change_taken_as_resolved": "0.8 eV"}}, "failed": {"a barrier's change between two metals on one substrate": "an error of 0.44 eV, against a bar of 0.40 and 0.38 for predicting no change", "work of separation": "an error in a change of 1.04 J/m², against a bar of 0.45 and 0.54 for predicting no change"}}, "known_limit": "Against measurements of liquid metals on crystals with a gap, this method's works of separation did worse than predicting no change. They are those of ideal, clean faces, and can be many times the measured ones, above all on diamond, SiC and nitrides.", "warnings": ["Nothing tests how far the two crystals would react in time, or whether this interface could be grown. Other faces, endings or oxygen contents can give very different values."], "caution": "Some of these results are doubtful; see the notes after them.", "substrate": {"formula": "MgF2", "space_group": "P4_2/mnm", "lattice_lengths_A": [4.586, 4.586, 3.027], "face": "(100)", "cells_in_the_ending": 1, "outer_planes_before_relaxing": "F, Mg at 0.9 Å, F at 1.8 Å, F at 2.3 Å", "on_the_relaxed_bare_face": "each element's outermost atom lies at a depth of 0.0 Å for F and 1.0 Å for Mg", "hse06_gap_eV": 9.63, "r2scan_rvv10_gap_without_spin_orbit_coupling_eV": 8.14, "spin_orbit_coupling_included": false, "bare_ionisation_energy_eV": 11.62, "bare_electron_affinity_eV": 1.99}, "film": {"formula": "NiSi", "space_group": "Pnma", "lattice_lengths_A": [5.109, 3.329, 5.567], "face": "(001)", "cells_in_the_ending": 1, "outer_planes_before_relaxing": "Si, Ni at 0.6 Å, Ni at 1.3 Å, Si at 1.9 Å", "on_the_relaxed_bare_face": "each element's outermost atom lies at a depth of 0.0 Å for Si and 0.6 Å for Ni", "note": "The lattice lengths are the unstrained crystal's, and the bare levels the strained film's.", "bare_work_function_eV": 4.65}, "fit": "5 cells of NiSi(001) on 6 of MgF₂(100), with [1-10] along [001], in 83.3 Å² and 244 atoms; the film is strained by −0.7% and −1.4% in the plane and +1.4% along its normal", "values": {"electron_barrier_eV": 2.36, "hole_barrier_eV": 7.27, "work_of_separation_J_per_m2": 0.54, "shortest_distance_across_A": 1.71, "interface_dipole_eV": 0.3}, "standard_errors": {}, "definitions": {"electron_barrier_eV": "The substrate's conduction edge less the Fermi level.", "hole_barrier_eV": "The Fermi level less the substrate's valence edge.", "work_of_separation_J_per_m2": "The energy to part the interface into two relaxed slabs, with the film still strained.", "shortest_distance_across_A": "The shortest distance between an atom of the substrate and one of the film.", "interface_dipole_eV": "How far joining raises the film's levels against the substrate's, from where a common vacuum level puts them."}, "search": ["the learned potential PET-MAD, with D3's dispersion, relaxed 32 placings, and has a work of separation of 0.68 J/m² for this one", "MgF₂ ends, before relaxing and in one cell of its face, in F, Mg at 0.9 Å, F at 1.8 Å, F at 2.3 Å", "NiSi ends, before relaxing and in one cell of its face, in Si, Ni at 0.6 Å, Ni at 1.3 Å, Si at 1.9 Å"], "other_endings": [], "bonding": "shortest distance across 1.71 Å (Si–F, the film's atom first); contacts within 1.17 times their covalent radii and 0.7 Å of both atoms' shortest: Si–F 3.6 per nm² at 1.71–1.88 Å, Si–Mg 3.6 per nm² at 2.76–2.82 Å, Ni–Mg 1.2 per nm² at 3.00 Å", "structure": {"cell_A": [[-6.053, 0.0, 0.0], [-3.027, -13.759, 0.0], [0.0, 0.0, 46.08]], "symbols": "F Mg F F Mg F F Mg F F Mg F F Mg F F Mg F F Mg F F Mg F F Mg F F Mg F F Mg F F Mg F F Mg F F Mg F F Mg F F Mg F F Mg F F Mg F F Mg F F Mg F F Mg F F Mg F F Mg F F Mg F F Mg F F Mg F F Mg F F Mg F F Mg F F Mg F F Mg F F Mg F F Mg F F Mg F F Mg F F Mg F F Mg F F Mg F F Mg F F Mg F F Mg F F Mg F F Mg F F Mg F F Mg F F Mg F F Mg F F Mg F Si Ni Ni Si Si Ni Ni Si Si Ni Ni Si Si Ni Ni Si Si Ni Ni Si Si Ni Ni Si Si Ni Ni Si Si Ni Ni Si Si Ni Ni Si Si Ni Ni Si Si Ni Ni Si Si Ni Ni Si Si Ni Ni Si Si Ni Ni Si Si Ni Ni Si Si Ni Ni Si Si Ni Ni Si Si Ni Ni Si Si Ni Ni Si Si Ni Ni Si Si Ni Ni Si Si Ni Ni Si Si Ni Ni Si Si Ni Ni Si Si Ni Ni Si", "substrate_atoms": 144, "positions_from_the_learned_potential_A": [[-6.05, -7.53, 6.82], [-4.54, -6.94, 7.8], [-6.05, -5.86, 8.65], [-4.54, -8.22, 9.26], [-6.05, -9.17, 10.14], [-4.54, -5.51, 11.03], [-6.05, -7.8, 11.55], [-4.54, -6.88, 12.45], [-6.05, -5.97, 13.35], [-4.54, -8.27, 13.84], [-6.05, -9.17, 14.74], [-4.54, -5.49, 15.65], [-6.05, -7.78, 16.13], [-4.54, -6.88, 17.04], [-6.05, -5.97, 17.94], [-4.54, -8.27, 18.42], [-6.05, -9.17, 19.33], [-4.54, -5.47, 20.28], [-6.0, -7.77, 20.72], [-4.52, -6.85, 21.65], [-6.08, -5.97, 22.61], [-4.5, -8.21, 23.11], [-5.98, -9.22, 23.86], [-4.55, -5.37, 24.8], [-6.05, -2.95, 6.82], [-4.54, -2.35, 7.8], [-6.05, -1.28, 8.65], [-4.54, -3.63, 9.26], [-6.05, -4.58, 10.14], [-4.54, -0.93, 11.03], [-6.05, -3.21, 11.55], [-4.54, -2.29, 12.45], [-6.05, -1.39, 13.35], [-4.54, -3.68, 13.84], [-6.05, -4.59, 14.74], [-4.54, -0.9, 15.65], [-6.05, -3.2, 16.13], [-4.54, -2.29, 17.04], [-6.05, -1.39, 17.94], [-4.54, -3.68, 18.42], [-6.05, -4.59, 19.33], [-4.55, -0.89, 20.24], [-6.06, -3.21, 20.74], [-4.57, -2.27, 21.6], [-6.1, -1.37, 22.53], [-4.53, -3.58, 23.08], [-6.03, -4.52, 23.95], [-4.67, -1.47, 24.77], [-3.03, -7.53, 6.82], [-7.57, -6.94, 7.8], [-3.03, -5.86, 8.65], [-7.57, -8.22, 9.26], [-3.03, -9.17, 10.14], [-1.51, -5.51, 11.03], [-3.03, -7.8, 11.55], [-1.51, -6.88, 12.45], [-3.03, -5.97, 13.35], [-7.57, -8.27, 13.84], [-3.03, -9.17, 14.74], [-1.51, -5.49, 15.65], [-3.03, -7.78, 16.13], [-1.51, -6.88, 17.04], [-3.03, -5.97, 17.94], [-7.57, -8.27, 18.42], [-3.03, -9.17, 19.33], [-1.51, -5.48, 20.25], [-3.03, -7.79, 20.76], [-7.54, -6.87, 21.58], [-2.97, -5.98, 22.59], [-7.42, -8.31, 22.89], [-2.88, -9.08, 23.87], [-2.54, -7.43, 24.97], [-3.03, -2.95, 6.82], [-1.51, -2.35, 7.8], [-3.03, -1.28, 8.65], [-1.51, -3.63, 9.26], [-3.03, -4.58, 10.14], [-1.51, -0.93, 11.03], [-3.03, -3.21, 11.55], [-1.51, -2.29, 12.45], [-3.03, -1.39, 13.35], [-1.51, -3.68, 13.84], [-3.03, -4.59, 14.74], [-1.51, -0.9, 15.65], [-3.03, -3.2, 16.13], [-1.51, -2.29, 17.04], [-3.03, -1.39, 17.94], [-1.51, -3.68, 18.42], [-3.03, -4.59, 19.33], [-1.52, -0.9, 20.24], [-3.05, -3.21, 20.74], [-1.54, -2.29, 21.6], [-3.06, -1.36, 22.51], [-1.52, -3.7, 23.0], [-3.04, -4.56, 23.93], [-1.65, -1.08, 24.79], [-6.05, -12.12, 6.82], [-4.54, -11.52, 7.8], [-6.05, -10.45, 8.65], [-4.54, -12.81, 9.26], [-6.05, -13.76, 10.14], [-4.54, -10.1, 11.03], [-6.05, -12.38, 11.55], [-4.54, -11.47, 12.45], [-6.05, -10.56, 13.35], [-4.54, -12.85, 13.84], [-3.03, 0.0, 14.74], [-4.54, -10.08, 15.65], [-6.05, -12.37, 16.13], [-4.54, -11.47, 17.04], [-6.05, -10.56, 17.94], [-4.54, -12.85, 18.42], [-3.03, 0.0, 19.33], [-4.54, -10.09, 20.29], [-6.05, -12.43, 20.8], [-4.53, -11.51, 21.67], [-6.04, -10.64, 22.59], [-4.59, -12.8, 23.24], [-3.1, -0.12, 24.01], [-4.38, -9.99, 24.88], [-3.03, -12.12, 6.82], [-7.57, -11.52, 7.8], [-3.03, -10.45, 8.65], [-7.57, -12.81, 9.26], [-3.03, -13.76, 10.14], [-7.57, -10.1, 11.03], [-3.03, -12.38, 11.55], [-7.57, -11.47, 12.45], [-3.03, -10.56, 13.35], [-7.57, -12.85, 13.84], [0.0, 0.0, 14.74], [-7.57, -10.08, 15.65], [-3.03, -12.37, 16.13], [-7.57, -11.47, 17.04], [-3.03, -10.56, 17.94], [-7.57, -12.85, 18.42], [0.0, 0.0, 19.33], [-7.56, -10.09, 20.29], [-3.03, -12.42, 20.8], [-7.57, -11.52, 21.67], [-3.02, -10.57, 22.6], [-7.65, -12.93, 23.18], [-0.11, -0.12, 24.05], [-7.46, -9.85, 24.87], [-2.7, -11.12, 39.26], [-3.04, -8.93, 38.78], [-5.19, -7.53, 38.12], [-4.81, -9.75, 37.61], [-2.36, -9.37, 36.62], [-8.0, -11.6, 36.02], [-4.08, -10.21, 35.38], [-4.49, -7.98, 34.75], [-2.69, -11.12, 33.85], [-3.1, -8.89, 33.23], [-5.22, -7.51, 32.56], [-4.81, -9.75, 31.94], [-2.4, -9.37, 31.0], [-8.03, -11.59, 30.38], [-4.11, -10.3, 29.74], [-4.44, -8.03, 29.28], [-2.81, -11.22, 27.98], [-3.01, -8.95, 27.83], [-5.03, -7.58, 27.1], [-4.7, -9.82, 26.71], [-1.49, -0.11, 39.26], [-4.85, -11.68, 38.78], [-7.01, -10.28, 38.12], [-6.62, -12.5, 37.61], [-4.17, -12.12, 36.62], [-0.74, -0.59, 36.02], [-5.9, -12.97, 35.38], [-6.31, -10.74, 34.75], [-1.48, -0.11, 33.85], [-4.92, -11.64, 33.23], [-7.04, -10.26, 32.56], [-6.62, -12.5, 31.94], [-4.19, -12.14, 31.05], [-0.76, -0.64, 30.43], [-5.91, -12.95, 29.8], [-6.36, -10.74, 29.1], [-1.46, -0.13, 28.33], [-5.11, -11.84, 27.55], [-6.94, -10.14, 27.01], [-7.02, -12.35, 26.39], [-3.3, -2.86, 39.26], [-3.64, -0.67, 38.78], [-8.82, -13.03, 38.12], [-5.41, -1.49, 37.61], [-2.96, -1.11, 36.62], [-2.55, -3.34, 36.02], [-4.69, -1.96, 35.38], [-8.12, -13.49, 34.75], [-3.29, -2.87, 33.85], [-3.71, -0.63, 33.23], [-8.86, -13.02, 32.56], [-5.41, -1.49, 31.94], [-3.0, -1.11, 31.03], [-2.54, -3.3, 30.34], [-4.64, -2.0, 29.7], [-8.12, -13.5, 29.16], [-3.34, -2.81, 27.88], [-3.59, -0.47, 27.67], [-8.93, -13.27, 26.97], [-5.15, -1.59, 26.53], [-5.12, -5.61, 39.26], [-5.46, -3.42, 38.78], [-1.56, -2.03, 38.12], [-1.17, -4.24, 37.61], [-4.78, -3.87, 36.62], [-4.37, -6.1, 36.02], [-6.5, -4.71, 35.38], [-0.86, -2.48, 34.75], [-5.11, -5.62, 33.85], [-5.53, -3.38, 33.23], [-1.59, -2.01, 32.56], [-1.18, -4.24, 31.94], [-4.77, -3.83, 31.04], [-4.36, -6.05, 30.45], [-6.49, -4.69, 29.79], [-0.81, -2.52, 29.04], [-5.1, -5.68, 28.3], [-5.62, -3.58, 27.46], [-1.37, -1.86, 26.92], [-1.5, -4.09, 26.26], [-6.94, -8.37, 39.26], [-7.28, -6.18, 38.78], [-3.38, -4.78, 38.12], [-2.99, -6.99, 37.61], [-6.59, -6.62, 36.62], [-6.18, -8.85, 36.02], [-2.26, -7.46, 35.38], [-2.68, -5.23, 34.75], [-6.93, -8.37, 33.85], [-7.34, -6.14, 33.23], [-3.41, -4.76, 32.56], [-2.99, -6.99, 31.94], [-6.59, -6.6, 31.05], [-6.22, -8.86, 30.42], [-2.22, -7.41, 29.79], [-2.67, -5.18, 29.11], [-6.9, -8.18, 28.17], [-7.23, -5.93, 27.62], [-3.47, -4.97, 26.97], [-2.8, -7.11, 26.63]], "relaxed_positions_A": [[-6.05, -7.53, 6.82], [-4.54, -6.94, 7.8], [-6.05, -5.86, 8.65], [-4.54, -8.22, 9.26], [-6.05, -9.17, 10.14], [-4.54, -5.51, 11.03], [-6.05, -7.8, 11.55], [-4.54, -6.88, 12.45], [-6.05, -5.97, 13.35], [-4.54, -8.27, 13.84], [-6.05, -9.17, 14.74], [-4.54, -5.49, 15.65], [-6.05, -7.78, 16.13], [-4.54, -6.88, 17.04], [-6.05, -5.97, 17.94], [-4.54, -8.27, 18.42], [-6.05, -9.17, 19.33], [-4.54, -5.48, 20.26], [-6.01, -7.76, 20.71], [-4.52, -6.84, 21.67], [-6.07, -5.96, 22.58], [-4.51, -8.23, 23.08], [-6.0, -9.21, 23.87], [-4.52, -5.4, 24.77], [-6.05, -2.95, 6.82], [-4.54, -2.35, 7.8], [-6.05, -1.28, 8.65], [-4.54, -3.63, 9.26], [-6.05, -4.58, 10.14], [-4.54, -0.93, 11.03], [-6.05, -3.21, 11.55], [-4.54, -2.29, 12.45], [-6.05, -1.39, 13.35], [-4.54, -3.68, 13.84], [-6.05, -4.59, 14.74], [-4.54, -0.9, 15.65], [-6.05, -3.2, 16.13], [-4.54, -2.29, 17.04], [-6.05, -1.39, 17.94], [-4.54, -3.68, 18.42], [-6.05, -4.59, 19.33], [-4.55, -0.9, 20.21], [-6.06, -3.2, 20.72], [-4.56, -2.26, 21.61], [-6.09, -1.36, 22.52], [-4.52, -3.59, 23.04], [-6.01, -4.52, 23.96], [-4.67, -1.49, 24.76], [-3.03, -7.53, 6.82], [-7.57, -6.94, 7.8], [-3.03, -5.86, 8.65], [-7.57, -8.22, 9.26], [-3.03, -9.17, 10.14], [-1.51, -5.51, 11.03], [-3.03, -7.8, 11.55], [-1.51, -6.88, 12.45], [-3.03, -5.97, 13.35], [-7.57, -8.27, 13.84], [-3.03, -9.17, 14.74], [-1.51, -5.49, 15.65], [-3.03, -7.78, 16.13], [-1.51, -6.88, 17.04], [-3.03, -5.97, 17.94], [-7.57, -8.27, 18.42], [-3.03, -9.17, 19.33], [-1.51, -5.49, 20.23], [-3.03, -7.78, 20.74], [-7.54, -6.86, 21.6], [-2.97, -5.96, 22.56], [-7.44, -8.3, 22.91], [-2.91, -9.09, 23.91], [-2.6, -7.42, 24.99], [-3.03, -2.95, 6.82], [-1.51, -2.35, 7.8], [-3.03, -1.28, 8.65], [-1.51, -3.63, 9.26], [-3.03, -4.58, 10.14], [-1.51, -0.93, 11.03], [-3.03, -3.21, 11.55], [-1.51, -2.29, 12.45], [-3.03, -1.39, 13.35], [-1.51, -3.68, 13.84], [-3.03, -4.59, 14.74], [-1.51, -0.9, 15.65], [-3.03, -3.2, 16.13], [-1.51, -2.29, 17.04], [-3.03, -1.39, 17.94], [-1.51, -3.68, 18.42], [-3.03, -4.59, 19.33], [-1.51, -0.91, 20.22], [-3.04, -3.2, 20.72], [-1.53, -2.28, 21.62], [-3.05, -1.35, 22.49], [-1.5, -3.71, 22.98], [-3.03, -4.55, 23.94], [-1.63, -1.14, 24.74], [-6.05, -12.12, 6.82], [-4.54, -11.52, 7.8], [-6.05, -10.45, 8.65], [-4.54, -12.81, 9.26], [-6.05, -13.76, 10.14], [-4.54, -10.1, 11.03], [-6.05, -12.38, 11.55], [-4.54, -11.47, 12.45], [-6.05, -10.56, 13.35], [-4.54, -12.85, 13.84], [-3.03, 0.0, 14.74], [-4.54, -10.08, 15.65], [-6.05, -12.37, 16.13], [-4.54, -11.47, 17.04], [-6.05, -10.56, 17.94], [-4.54, -12.85, 18.42], [-3.03, 0.0, 19.33], [-4.54, -10.1, 20.26], [-6.05, -12.41, 20.77], [-4.52, -11.51, 21.68], [-6.04, -10.62, 22.57], [-4.56, -12.82, 23.19], [-3.07, -0.09, 24.01], [-4.43, -9.99, 24.89], [-3.03, -12.12, 6.82], [-7.57, -11.52, 7.8], [-3.03, -10.45, 8.65], [-7.57, -12.81, 9.26], [-3.03, -13.76, 10.14], [-7.57, -10.1, 11.03], [-3.03, -12.38, 11.55], [-7.57, -11.47, 12.45], [-3.03, -10.56, 13.35], [-7.57, -12.85, 13.84], [0.0, 0.0, 14.74], [-7.57, -10.08, 15.65], [-3.03, -12.37, 16.13], [-7.57, -11.47, 17.04], [-3.03, -10.56, 17.94], [-7.57, -12.85, 18.42], [0.0, 0.0, 19.33], [-7.56, -10.09, 20.27], [-3.03, -12.4, 20.76], [-7.57, -11.52, 21.68], [-3.01, -10.55, 22.58], [-7.65, -12.96, 23.1], [-0.09, -0.1, 24.09], [-7.48, -9.88, 24.88], [-2.71, -11.13, 39.3], [-3.05, -8.94, 38.82], [-5.2, -7.54, 38.16], [-4.82, -9.76, 37.65], [-2.37, -9.38, 36.66], [-8.01, -11.61, 36.06], [-4.09, -10.23, 35.42], [-4.5, -8.0, 34.79], [-2.7, -11.14, 33.89], [-3.11, -8.9, 33.27], [-5.23, -7.53, 32.6], [-4.82, -9.76, 31.97], [-2.43, -9.37, 31.04], [-8.03, -11.59, 30.43], [-4.12, -10.31, 29.76], [-4.48, -8.04, 29.3], [-2.85, -11.23, 28.0], [-3.05, -8.97, 27.82], [-5.07, -7.61, 27.13], [-4.75, -9.87, 26.74], [-1.5, -0.13, 39.3], [-4.86, -11.7, 38.82], [-7.02, -10.3, 38.16], [-6.63, -12.51, 37.65], [-4.18, -12.14, 36.66], [-0.75, -0.61, 36.06], [-5.91, -12.98, 35.42], [-6.32, -10.75, 34.79], [-1.49, -0.13, 33.89], [-4.93, -11.66, 33.27], [-7.05, -10.28, 32.6], [-6.63, -12.51, 31.97], [-4.2, -12.14, 31.07], [-0.78, -0.66, 30.48], [-5.93, -12.97, 29.83], [-6.38, -10.77, 29.11], [-1.46, -0.14, 28.37], [-5.18, -11.89, 27.57], [-7.01, -10.21, 27.02], [-6.98, -12.5, 26.25], [-3.31, -2.88, 39.3], [-3.65, -0.69, 38.82], [-8.83, -13.05, 38.16], [-5.42, -1.51, 37.65], [-2.97, -1.13, 36.66], [-2.56, -3.36, 36.06], [-4.7, -1.97, 35.42], [-8.13, -13.5, 34.79], [-3.3, -2.88, 33.89], [-3.72, -0.65, 33.27], [-8.87, -13.03, 32.6], [-5.42, -1.51, 31.97], [-3.01, -1.13, 31.07], [-2.51, -3.31, 30.38], [-4.64, -2.01, 29.73], [-8.15, -13.51, 29.19], [-3.32, -2.79, 27.89], [-3.59, -0.48, 27.73], [-8.94, -13.26, 27.01], [-5.12, -1.55, 26.51], [-5.13, -5.63, 39.3], [-5.47, -3.44, 38.82], [-1.57, -2.04, 38.16], [-1.18, -4.26, 37.65], [-4.79, -3.88, 36.66], [-4.38, -6.11, 36.06], [-6.51, -4.73, 35.42], [-0.87, -2.49, 34.79], [-5.12, -5.63, 33.89], [-5.54, -3.4, 33.27], [-1.6, -2.02, 32.6], [-1.19, -4.26, 31.97], [-4.77, -3.83, 31.06], [-4.37, -6.07, 30.49], [-6.49, -4.7, 29.8], [-0.8, -2.53, 29.05], [-5.07, -5.69, 28.3], [-5.61, -3.58, 27.47], [-1.33, -1.83, 26.92], [-1.47, -4.1, 26.25], [-6.95, -8.38, 39.3], [-7.29, -6.19, 38.82], [-3.39, -4.79, 38.16], [-3.0, -7.01, 37.65], [-6.6, -6.63, 36.66], [-6.19, -8.86, 36.06], [-2.27, -7.48, 35.42], [-2.69, -5.25, 34.79], [-6.94, -8.39, 33.89], [-7.35, -6.15, 33.27], [-3.42, -4.78, 32.6], [-3.0, -7.01, 31.97], [-6.6, -6.63, 31.06], [-6.25, -8.91, 30.44], [-2.24, -7.44, 29.8], [-2.67, -5.19, 29.15], [-6.96, -8.22, 28.15], [-7.22, -5.92, 27.64], [-3.43, -4.91, 27.02], [-2.81, -7.1, 26.66]], "largest_force_eV_per_A": 0.054}, "notes_on_the_results": {"warnings": ["The joined cell has rearranged, moving an atom of F in MgF₂ by 2.2 Å, and another search could end elsewhere.", "The crystals have begun to react or mix, and the values include that. These atoms have lost at least half of their shortest bonds to their own crystal, and are bonded to the other: 1 F of MgF₂ (from Mg to Si)."]}, "run_times": ["structure search with the learned potential PET-MAD and D3 (244 atoms): 391 s on 16 vCPUs (Intel Xeon).", "r²SCAN+rVV10 potentials and edges of a bulk crystal in our DFT code (6 atoms): 3 s on 16 vCPUs (AMD EPYC).", "HSE06 band edges of a bulk crystal in our DFT code (6 atoms): 5 s on 16 vCPUs (Intel Xeon).", "r²SCAN+rVV10 relaxation of a slab in our DFT code, 3 runs (100 to 244 atoms): 172 to 1,292 s each on 16 vCPUs (AMD EPYC, Intel Xeon).", "r²SCAN+rVV10 single point of a slab in our DFT code, 3 runs (100 to 244 atoms): 101 to 451 s each on 16 vCPUs (AMD EPYC)."]}